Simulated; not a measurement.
{"property": "local vibrational modes of a defect", "host": "zinc-blende GaAs", "formula": "GaAs", "defect": "a vacancy of As paired with an interstitial H", "symbol": "v_As–H_i", "charge": "0", "space_group_of_the_host": "F-43m", "series": ["Local modes of an interstitial H paired with another defect, in zinc-blende GaAs", "Local modes of v_As–H_i in zinc-blende GaAs, by charge", "Local modes of v_As–H_i(0) across hosts"], "method": "Every value is calculated by DFT, and not measured, in the plane-wave PAW program VASP 6.6.1, and is in the meta-GGA r²SCAN unless it's under another method's name. The cell has 64 sites, on the lattice of r²SCAN in our DFT code, with a shifted 2×2×2 k-mesh, a cutoff of 500 eV and the PAW files As_GW, Ga_d_GW and H_GW. Each run began with a rough one in PBEsol. The form and spin that it starts from were the lowest at this charge in HSE06, in a search of many sites, shapes and spins in our DFT code, on an earlier build, in which this charge is stable for some Fermi levels. That leaves out states whose carrier spreads into the host's bands. Such a search misses a lower form in about 4% of cases. r²SCAN relaxed that start, and moved the light atom (H#1) by ±0.02 Å along three axes. The other force constants began as the perfect supercell's in r²SCAN, with guessed springs for new bonds. Those that a local mode needs were then calculated, by further moves along it, until at least 95% of it lay along calculated moves. That analysis is by our own code. To compare methods, r²SCAN, the screened hybrid HSE06 and the GGAs PBEsol and RPBE were each set to relax the defect in a cell of 64 sites with one k-point, and to move it there along the highest of those modes, up to three (only the highest of a degenerate set), allowing for a small change in their shape. All keep that one lattice. Each method's own would change its values. A stretch's anharmonic levels solve Schrödinger's equation on r²SCAN's curve along that mode alone. That leaves out its coupling to bends, rotation and the neighbours' own motion, which matters most for H between two atoms or in a strong hydrogen bond. There is no dispersion term, spin–orbit coupling, temperature or zero-point expansion of the lattice.", "lab_check": "For modes of H, r²SCAN passed a check against 43 measured lines, mostly stretches, in Si, Ge, III–V and II–VI compounds and oxides. Taking the anharmonic fundamental where one is given, it was 3.3% off on average and 12% at worst, and its changes between defects in one host were 15% off, with the right sign in all 61 that were over 3%. Ten of those stretches have only a harmonic value, which was 5% too high on average. With the same anharmonic shifts, HSE06 was about 4% off (mostly too high), PBEsol 6% (mostly too low) and RPBE 3%. Over both H and heavier atoms, 45 isotope shifts were 4.6% off. Most of the measured lines were read in abstracts, reviews and tables, and no mode in a gap of the host's bands was among them.", "known_error": "No larger cell was tried in this host. In silicon, a cell of this size with this k-mesh mostly gave wavenumbers up to 3% lower than one of 216 sites, and another structure for H beside Pt or Ag. Harder PAW files at 950 eV changed 115 defects' modes by 0.5% on average and 7% at most. Moving every atom changed three defects' by at most 0.2%. A mode near a band's edge can count as local in one cell and not in another, and one can be missed if it's weakly localised, above all in a gap, or if it lies mostly on a displaced neighbour. Under 1,000 cm⁻¹ HSE06's values, which come from its forces, are now and then rough. ", "definitions": "A local mode here lies outside the perfect crystal's phonon bands (over 1% above their top, or in a gap and 2.5% clear of them), and has at least 30% of its kinetic energy on the light atoms and their neighbours. The defect's other atoms may have modes of their own, which are given apart, and only where they were calculated and lie over 2% above the bands. The point group is that of the atoms within about 3 Å of the defect, to 0.05 Å. Modes that it makes degenerate are given as one, at their mean, since the cell's shape and its k-points can split them, and can lower the point group too. Wavenumbers are harmonic unless they're called anharmonic, and are for each element's commonest isotope. Whether a mode shows in infrared absorption or Raman scattering isn't calculated. A light atom's force constants and own wavenumbers are with every other atom held, along its three principal axes, and aren't lines of a spectrum. Its quartiles are those of the wavenumbers among which its kinetic energy along that axis is shared once all atoms move. Inside the host's bands these are rough, since they rest mostly on the perfect crystal's force constants, and are no sharp lines. A small v is a vacancy.", "notes": ["A light atom's bond is 0.6% off that of the search, whose cell had 216 sites, so this cell may be too small for it."], "structure_in_r²SCAN": {"shape": "One H lies between the sites, with 1 Ga at 1.57 Å. A 4-fold site of As is empty, 1.04 Å from the H. Of the host's other atoms, these have drawn together: Ga–Ga from 4.01 to 2.80 Å.", "point_group": "Cs", "atoms_Å": {"H#1": "0.000 0.000 0.000", "Ga#2": "1.006 -0.674 1.006", "Ga#3": "-1.406 2.359 0.576", "Ga#4": "0.576 2.360 -1.405"}, "largest_force_left_eV/Å": 0.01}, "electrons_in_r²SCAN": {"net_spin_μB": 0, "least_gap_within_one_spin_at_the_k_point_eV": 1.03, "energies_of_other_net_spins_above_it_unrelaxed_with_64_sites_and_one_k_point_eV": {"2 μB": 1.58}}, "top_of_the_host's_phonon_bands_in_r²SCAN": "285 cm⁻¹, from the force constants of a perfect cell of 216 sites. Those lack the long-range field of the longest longitudinal optical waves, which may lie higher, or in a gap. Without that field a gap among the optical bands can also close, and a mode in it then isn't listed.", "local_modes": [{"r²SCAN_wavenumber_cm⁻¹": 1798, "degeneracy": 1, "lies": "531% above the host's phonon bands", "motion": "It mainly stretches Ga#2–H#1.", "shares_of_its_kinetic_energy": {"H#1": 0.99}, "moves_for_a_longest_of_1": {"H#1": "-0.62 0.48 -0.62"}, "changes_of_bonds_with_those_moves": {"H#1–Ga#2": 1.01}, "direction_of_H#1's_move": "7° from a ⟨111⟩ direction", "isotopes_in_r²SCAN": [{"change": "D in place of H at H#1", "wavenumber_cm⁻¹": 1280, "shift_cm⁻¹": -518.2, "ratio_of_H's_to_D's": 1.405}], "anharmonic_in_r²SCAN": {"fundamental_cm⁻¹": 1696, "change_from_the_harmonic_%": -5.7, "first_overtone_cm⁻¹": 3287, "fundamental_with_D_cm⁻¹": 1228, "ratio_of_H's_to_D's": 1.381, "change_in_Ga#2–H#1_in_Å_and_energy_in_eV": ["-0.349 1.326", "-0.175 0.244", "0.000 0.000", "0.175 0.135", "0.349 0.408", "0.524 0.696", "0.698 0.937"], "notes": ["Of the terms that are left out, the neighbours' giving way to its mean pull would by itself lower it by roughly 1%."]}, "by_method_with_64_sites_and_one_k_point_cm⁻¹": {"r²SCAN": 1870, "HSE06": 1868, "PBEsol": 1764, "RPBE": 1797}, "methods'_range_as_%_of_their_mean": 5.8}, {"r²SCAN_wavenumber_cm⁻¹": 532, "degeneracy": 1, "lies": "87% above the host's phonon bands", "motion": "H#1 moves across its bond to Ga#2: a bend, or wag.", "shares_of_its_kinetic_energy": {"H#1": 0.97}, "moves_for_a_longest_of_1": {"H#1": "-0.71 0.00 0.71"}, "direction_of_H#1's_move": "0° from a ⟨110⟩ direction", "isotopes_in_r²SCAN": [{"change": "D in place of H at H#1", "wavenumber_cm⁻¹": 383, "shift_cm⁻¹": -148.8, "ratio_of_H's_to_D's": 1.388}], "note": "In a cell of 64 sites with one k-point it changed its shape, or by over 6%, so its value is less sure, and the methods aren't compared on it."}, {"r²SCAN_wavenumber_cm⁻¹": 494, "degeneracy": 1, "lies": "73% above the host's phonon bands", "motion": "H#1 moves across its bond to Ga#2: a bend, or wag.", "shares_of_its_kinetic_energy": {"H#1": 0.96}, "moves_for_a_longest_of_1": {"H#1": "-0.33 -0.88 -0.33"}, "direction_of_H#1's_move": "27° from a ⟨111⟩ direction", "isotopes_in_r²SCAN": [{"change": "D in place of H at H#1", "wavenumber_cm⁻¹": 357, "shift_cm⁻¹": -137.1, "ratio_of_H's_to_D's": 1.384}], "by_method_with_64_sites_and_one_k_point_cm⁻¹": {"r²SCAN": 480, "HSE06": 512, "PBEsol": 469, "RPBE": 463}, "methods'_range_as_%_of_their_mean": 10.4}], "light_atoms_in_r²SCAN": [{"atom": "H#1", "neighbours_Å": {"Ga#2": 1.574}, "principal_axes": [{"axis": "-0.62 0.48 -0.62", "force_constant_eV/Å²": 11.8, "own_wavenumber_cm⁻¹": 1787, "quartiles_cm⁻¹": [1800, 1800, 1800]}, {"axis": "0.71 0.00 -0.71", "force_constant_eV/Å²": 1.02, "own_wavenumber_cm⁻¹": 525, "quartiles_cm⁻¹": [530, 530, 530]}, {"axis": "0.34 0.88 0.34", "force_constant_eV/Å²": 0.88, "own_wavenumber_cm⁻¹": 487, "quartiles_cm⁻¹": [490, 490, 490]}], "harmonic_zero_point_energy_saved_by_D_meV": 50}], "bonds_by_method_with_64_sites_and_one_k_point_Å": {"H#1–Ga#2": {"r²SCAN": 1.564, "HSE06": 1.566, "PBEsol": 1.58, "RPBE": 1.576}}, "host_crystal": {"primitive_cell_Å": ["2.8340 -2.8341 0.0000", "-2.8340 0.0000 -2.8340", "2.8340 2.8341 0.0000"], "supercell_matrices": {"64 sites": [[2, 4, 2], [2, 0, 2], [2, 0, -2]]}}, "run_times": ["r²SCAN relaxation, force constants and local modes, in VASP, in the small cell, on a 2×2×2 k-mesh (64 atoms): 5,438 s on 32 vCPUs (AMD EPYC).", "r²SCAN relaxation and displacements, in VASP, in the small cell (64 atoms): 1,397 s on 16 vCPUs (AMD EPYC).", "HSE06 relaxation and displacements, in VASP, in the small cell (64 atoms): 1,312 s on 32 vCPUs (Intel Xeon).", "PBEsol relaxation and displacements, in VASP, in the small cell (64 atoms): 450 s on 16 vCPUs (Intel Xeon).", "RPBE relaxation and displacements, in VASP, in the small cell (64 atoms): 709 s on 16 vCPUs (AMD EPYC).", "r²SCAN single point at another spin, in VASP, in the small cell (64 atoms): 169 s on 32 vCPUs (AMD EPYC)."]}